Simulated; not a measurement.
{"property": "ideal shear strength", "host": "TaAl3", "host_structure": "D0₂₂", "load": "shear on (0 0 1) along [0 1 0]", "hydrostatic_pressure_GPa": -2, "series": ["The ideal strength of D0₂₂ TaAl3 in shear on (0 0 1) along [0 1 0], by pressure"], "definition": "The crystal's (0 0 1) planes, whose normal is z, are sheared evenly towards [0 1 0], which is x, with its atoms and the other five stresses relaxed. The pressure, which is negative in tension, is applied first and kept. Strains are from that state, and stresses are beyond it. The ideal strength is the first peak of the true stress against the engineering strain, along a path that keeps the cell's periodicity and the symmetry that the load leaves. It is an upper bound for a crystal with no defects, and real ones usually fail far below it.", "method": "r²SCAN, PBEsol and RPBE each relaxed the crystal and followed its own path, in VASP 6.6.1 (a patched build), in a cell of 4 atoms with 3,087 k-points and Methfessel–Paxton smearing of 0.2 eV. All values are from plane waves to 600 eV and the PAW datasets Ta_sv_GW and Al. Stresses were corrected for the basis's Pulay stress. An optimiser of ours relaxed whatever the load's symmetry leaves free, until what was left should change the stress by about 1% or 0.02 GPa, though a point, even the peak, can be some 6% high where the crystal is about to give way. The highest point was then nudged, within that symmetry, and relaxed again more tightly. A fall of under 2% or 0.12 GPa isn't counted as a peak. The peak is the highest calculated point, so its strain can be off by half a step, and its stress can be about 2% low. The runs had no spin, and at the highest stress a start from parallel moments found no lower state. r²SCAN's path was tested near its highest stress, and further back if it was unstable there. The test took the phonons by finite displacements (Phonopy), at the 8 wavevectors of a supercell of 32 atoms with 128 k-points, and long waves in every direction from the elastic constants under that stress. It misses instabilities at other wavevectors, and any that has healed by that strain. Wavevectors are in the conventional cell's reciprocal vectors. There is no spin–orbit coupling, zero-point motion or temperature.", "known_errors": "Values of this sort haven't been checked against measurements. In a sample of cases, a finer k-mesh with less smearing moved most peaks by under 1%, but several metals' by up to 7%. Where a curve pauses, the mesh can also decide whether that pause counts as the first peak, and so change the value severalfold. Single points in a second code, our DFT code, on the same structures gave most peak stresses within 2%, and all over 1 GPa within 6%. A metal's first slope is less certain than its peak. ", "peak_stress_GPa": {"r2SCAN": 18.6, "PBEsol": 16.7, "RPBE": 14.9}, "agreement": "The methods span 3.7 GPa, or 22% of their mean size.", "strain_at_the_peak_percent": {"r2SCAN": 29.7, "PBEsol": 28.0, "RPBE": 28.0}, "how_the_path_ends": {"r2SCAN, PBEsol and RPBE": "The stress passes through a smooth peak."}, "earlier_instability": "In r²SCAN the path becomes unstable at about 20.9% strain and 17.1 GPa, which is 92% of its highest stress, by a soft phonon at q = (0.5, 0.5, 0). Beyond that the crystal would leave this path. It may fail there, or turn into a less symmetric form that carries more, which wasn't followed.", "unstrained_crystal": {"space_group": "I4/mmm (139)", "conventional_cell_to_which_the_indices_refer": {"r2SCAN": {"a_ang": 3.851, "c_ang": 8.538}, "PBEsol": {"a_ang": 3.849, "c_ang": 8.547}, "RPBE": {"a_ang": 3.902, "c_ang": 8.658}}, "structure_r2SCAN": {"cell_ang": [[1.925, 1.925, 4.269], [-1.925, -1.925, 4.269], [1.925, -1.925, -4.269]], "atoms_ang": ["Ta 0.000 0.000 0.000", "Al 0.000 0.000 4.269", "Al 1.925 0.000 2.134", "Al 0.000 -1.925 2.134"]}}, "path_r2SCAN": {"columns": ["strain_percent", "stress_GPa", "enthalpy_meV_per_atom", "volume_change_percent", "strain_along_z_percent", "the_Ta–Al_bond_that_stretches_most_ang"], "rows": ["0.0 | 0.0 | 0.0 | 0.0 | 0.0 | 2.875", "1.4 | 1.57 | 1.1 | 0.0 | 0.0 | 2.897", "3.5 | 3.88 | 6.7 | 0.1 | 0.1 | 2.933", "7.0 | 7.55 | 26.5 | 0.5 | 0.4 | 2.998", "10.5 | 10.8 | 58.2 | 1.1 | 1.0 | 3.072", "14.0 | 13.6 | 99.9 | 1.8 | 1.7 | 3.154", "17.5 | 15.7 | 149.4 | 2.8 | 2.5 | 3.244", "21.0 | 17.1 | 203.6 | 3.9 | 3.6 | 3.338", "24.5 | 18.1 | 261.1 | 5.1 | 4.6 | 3.436", "28.0 | 18.6 | 320.7 | 6.4 | 5.9 | 3.539", "29.7 | 18.6 | 349.2 | 7.0 | 6.4 | 3.592", "31.5 | 18.6 | 378.7 | 7.6 | 7.0 | 3.645", "33.2 | 18.3 | 406.2 | 8.2 | 7.6 | 3.702"]}, "tests_of_stability_r2SCAN": {"columns": ["strain_percent", "lowest_phonon", "stiffness_of_the_softest_long_wave_GPa"], "rows": ["14.0 | 2.56 THz at q = (0.5, 0.5, 0) | 43.9", "21.0 | 0.23i THz at q = (0.5, 0.5, 0) | 18.7", "24.5 | 1.73i THz at q = (0.5, 0.5, 0) | 9.8"]}, "path_PBEsol_strain_percent_and_stress_GPa": "0.0 0.0; 1.4 1.47; 3.5 3.62; 7.0 7.02; 10.5 10.0; 14.0 12.5; 17.5 14.3; 21.0 15.5; 24.5 16.3; 28.0 16.7; 31.5 16.4", "path_RPBE_strain_percent_and_stress_GPa": "0.0 0.0; 1.4 1.32; 3.5 3.26; 7.0 6.33; 10.5 9.03; 14.0 11.2; 17.5 12.7; 21.0 13.8; 24.5 14.5; 28.0 14.9; 31.5 14.9", "at_the_highest_stress_r2SCAN": {"space_group": "C2/m (12)", "stresses_xx_yy_zz_yz_xz_xy_GPa_tension_positive": [0.03, 0.02, -0.01, 0.0, 18.6, 0.0], "bonds_in_the_cell_with_their_lengths_unstrained_and_here_ang": ["2 Ta–Al: 2.87 to 3.59", "2 Al–Al: 2.87 to 3.41", "4 Al–Al: 2.87 to 3.05", "2 Al–Al: 2.72 to 2.85", "4 Ta–Al: 2.87 to 2.93", "4 Ta–Al: 2.72 to 2.74", "2 Al–Al: 2.72 to 2.63", "2 Ta–Al: 2.87 to 2.67", "2 Al–Al: 2.87 to 2.66"], "structure": {"cell_ang": [[3.298, 1.837, 4.541], [-0.76, -1.837, 4.541], [0.76, -1.837, -4.541]], "atoms_ang": ["Ta 0.000 0.000 0.000", "Al 1.269 0.000 4.541", "Al 2.737 0.000 2.325", "Al 0.561 -1.837 2.216"]}}, "run_times": ["r²SCAN relaxation of the crystal, in VASP, 2 runs (4 atoms): 239 to 631 s each on 16 vCPUs (AMD EPYC, Intel Xeon).", "r²SCAN relaxations along the path, in VASP, 4 runs (4 atoms): 689 to 1,375 s each on 16 vCPUs (AMD EPYC, Intel Xeon).", "r²SCAN single point at the peak, and a trial of moments, in VASP (4 atoms): 731 s on 16 vCPUs (Intel Xeon).", "r²SCAN phonons and stiffness of the unstrained crystal, in VASP (32 atoms): 1,838 s on 32 vCPUs (Intel Xeon).", "r²SCAN phonons and stiffness of the strained crystal, in VASP, 3 runs (32 atoms): 4,234 to 5,895 s each on 32 vCPUs (AMD EPYC, Intel Xeon).", "PBEsol relaxation of the crystal, in VASP (4 atoms): 140 s on 16 vCPUs (AMD EPYC).", "PBEsol relaxations along the path, in VASP, 2 runs (4 atoms): 266 to 1,226 s each on 16 vCPUs (Intel Xeon).", "RPBE relaxation of the crystal, in VASP (4 atoms): 71 s on 16 vCPUs (Intel Xeon).", "RPBE relaxations along the path, in VASP (4 atoms): 1,520 s on 16 vCPUs (AMD EPYC)."]}